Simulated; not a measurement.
{"subject": "Segregation of Sc to the Σ9 (221)[1-10] symmetric tilt boundary of Cu (fcc)", "series": ["Guests at the Σ9 (221)[1-10] symmetric tilt boundary of Cu (fcc), in which the guest changes", "Sc at the grain boundaries of Cu (fcc), in which the boundary changes", "Sc at the Σ9 (221)[1-10] symmetric tilt boundary of fcc metals, in which the host changes"], "method": "Plane-wave PAW r²SCAN, at a cutoff of 450 eV, with no spin–orbit coupling, zero-point energy or entropy. The periodic cell has 160 sites and one guest for every 0.77 nm² of the boundary, 9.1 Å from its images. Its size is fixed, and its second boundary, whose atoms are held, is 12.2 Å away. The learned potential PET-MAD proposed forms at the boundary from 21 starts. r²SCAN relaxed 6 of those forms, mostly the likeliest to be lowest. The perfect crystal, in a cell of 108 sites, was searched likewise. The starts had the guest both on sites and in holes, and an atom that it replaces goes to the perfect crystal. A guest beside a vacancy wasn't tried, and a large one may lie lower there. Relaxations ran to 0.015 eV/Å, looser than the program's default, on 5 k-points with a Gaussian smearing of 0.25 eV. Each energy is a single point on 31 k-points, at a smearing of 0.15 eV, with a search for lower electronic states, extrapolated to no smearing. In those the program solves a few k-points and interpolates to the rest, which isn't its default, and the search's trials take a coarser mesh. The other cells' meshes are about as dense. The other methods are such single points on r²SCAN's lowest structures, scaled to their own volume of Cu: PBEsol (360 eV, lengths × 0.9964) and RPBE (360 eV, lengths × 1.0269). Neighbours are an element's atoms up to 1.25 times as far as its nearest. A segregation energy is a form's energy less that of the guest's lowest form in the perfect crystal, so a negative one means that the boundary binds it. Whether the guest would dissolve or precipitate isn't tested.", "known_errors": "In our tests on 14 cases in metals, twice the area moved the lowest segregation energy by 0.04 eV on average (6% of the mean size, and at most 0.20 eV), and the change in the work of separation by 0.05 eV on average (5% of the mean size, and at most 0.39 eV). Harder searches on other potentials found a form over 0.05 eV lower, in the bulk or at the boundary, in none of 40 random cases, and on the faces in 1 of 40.", "lab_check": "This sort missed its lab check, of segregation energies in metals. Differences between guests' enthalpies in one metal were off by 0.43 eV, or 139% of their measured size. The median of three of our higher-energy boundaries stood for a polycrystal. Ours is the lowest site's energy at 0 K, while a measurement is made hot, and averages over many sites.", "clean_boundary": {"method": "r²SCAN", "crystal": "fcc", "sigma": 9, "disorientation_deg": 38.94, "energy_J_m2": 0.876, "excess_volume_A": 0.25, "work_of_separation_J_m2": 2.66, "roomiest_hole_radius_A": 1.96, "roomiest_hole_radius_in_the_bulk_A": 1.79, "repeat_in_coincidence_cells": 1, "found_by": "A search of 1,177 trials on interatomic potentials, ranked by the learned PET-MAD, varied the grains' slide, the boundary's number of atoms and its repeat, at the crystal's composition. r²SCAN relaxed the lowest candidates, and this is the lowest of those that ended soundly, or the simplest that ties with it."}, "in_the_perfect_crystal": [{"form": "in place of Cu", "r²SCAN": {"site_without_the_guest": {"neighbours": "12 Cu at a mean 2.53 Å", "Voronoi_volume_A3": 11.4}, "guest_to_neighbours_A": {"Cu": [2.61, 2.61, 2.61, 2.61, 2.61, 2.61, 2.62, 2.62, 2.62, 2.62, 2.62, 2.62]}, "guest_Voronoi_volume_A3": 12.6, "largest_move_of_the_host_A": 0.09, "guest_Bader_charge_e": 1.51}}], "at_the_boundary": [{"form": "in place of Cu, 1.1 Å from the plane (the roomiest site)", "such_places_per_nm2": 10.43, "r²SCAN": {"site_without_the_guest": {"neighbours": "10 Cu at a mean 2.50 Å", "Voronoi_volume_A3": 12.4}, "guest_off_that_site_A": 0.46, "guest_to_neighbours_A": {"Cu": [2.45, 2.58, 2.58, 2.65, 2.65, 2.73, 2.76, 2.76, 2.83, 2.84, 2.93]}, "guest_Voronoi_volume_A3": 14.3, "largest_move_of_the_host_A": 0.37, "guest_Bader_charge_e": 1.58, "segregation_energy_eV": -0.62}}, {"form": "in place of Cu, 1.6 Å from the plane", "such_places_per_nm2": 10.43, "r²SCAN": {"site_without_the_guest": {"neighbours": "12 Cu at a mean 2.58 Å", "Voronoi_volume_A3": 12.1}, "guest_to_neighbours_A": {"Cu": [2.55, 2.56, 2.58, 2.58, 2.61, 2.61, 2.74, 2.76, 2.76, 2.78, 2.78, 2.86, 3.13]}, "guest_Voronoi_volume_A3": 13.8, "largest_move_of_the_host_A": 0.24, "guest_Bader_charge_e": 1.54, "segregation_energy_eV": -0.28}}, {"form": "in place of Cu, 2.2 Å from the plane", "such_places_per_nm2": 10.43, "r²SCAN": {"site_without_the_guest": {"neighbours": "11 Cu at a mean 2.52 Å", "Voronoi_volume_A3": 12.0}, "guest_to_neighbours_A": {"Cu": [2.54, 2.54, 2.54, 2.54, 2.6, 2.6, 2.7, 2.7, 2.72, 2.73, 2.83]}, "guest_Voronoi_volume_A3": 13.5, "largest_move_of_the_host_A": 0.28, "guest_Bader_charge_e": 1.53, "segregation_energy_eV": -0.18}}, {"form": "in place of Cu, 3.4 Å from the plane", "such_places_per_nm2": 10.43, "r²SCAN": {"site_without_the_guest": {"neighbours": "12 Cu at a mean 2.54 Å", "Voronoi_volume_A3": 11.5}, "guest_to_neighbours_A": {"Cu": [2.61, 2.61, 2.61, 2.61, 2.61, 2.62, 2.63, 2.63, 2.64, 2.7, 2.71, 2.71]}, "guest_Voronoi_volume_A3": 13.0, "largest_move_of_the_host_A": 0.26, "guest_Bader_charge_e": 1.53, "segregation_energy_eV": -0.17}}, {"form": "in place of Cu, 2.9 Å from the plane (the tightest site)", "such_places_per_nm2": 10.43, "r²SCAN": {"site_without_the_guest": {"neighbours": "12 Cu at a mean 2.52 Å", "Voronoi_volume_A3": 11.3}, "guest_to_neighbours_A": {"Cu": [2.53, 2.6, 2.6, 2.61, 2.61, 2.63, 2.64, 2.64, 2.66, 2.66, 2.67, 2.67]}, "guest_Voronoi_volume_A3": 12.8, "largest_move_of_the_host_A": 0.29, "guest_Bader_charge_e": 1.52, "segregation_energy_eV": 0.07}}, {"form": "in place of Cu, 0.5 Å from the plane", "such_places_per_nm2": 10.43, "r²SCAN": {"site_without_the_guest": {"neighbours": "10 Cu at a mean 2.47 Å", "Voronoi_volume_A3": 11.7}, "guest_to_neighbours_A": {"Cu": [2.46, 2.55, 2.55, 2.61, 2.62, 2.62, 2.63, 2.65, 2.7, 2.7]}, "guest_Voronoi_volume_A3": 13.9, "largest_move_of_the_host_A": 0.32, "guest_Bader_charge_e": 1.52, "segregation_energy_eV": 0.08}}], "lowest_form": {"segregation_energy_eV": {"r²SCAN": -0.62, "PBEsol": -0.62, "RPBE": -0.51}, "agreement": "The methods agree on the sign. In r²SCAN, PBEsol and RPBE the boundary binds the guest. They span 0.11 eV, or 18% of the largest."}, "cohesion": {"method": "The cell is parted at the weakest cut that was found for the clean boundary (others may be as weak) by 13 Å of vacuum, with a dipole correction, and relaxed. The change in the work of separation is the guest's energy on the faces less that in its lowest form at the boundary (Rice and Wang's measure), so a positive one strengthens it and a negative one embrittles it. This is ideal brittle parting, with no plasticity, and it matters only as far as the guest gathers there. r²SCAN relaxed 3 of the potential's forms on the faces.", "lab_check": "This sort passed its lab check, of the sign of a guest's effect on cohesion in metals. Most of those measurements are loose, and the size of the change is unchecked.", "with_the_guest_in_its_lowest_form_on_or_just_under_either_face": {"form": "in place of Cu, 0.4 Å beneath the outermost plane of a face, though open to the vacuum", "r²SCAN": {"site_without_the_guest": {"neighbours": "9 Cu at a mean 2.51 Å"}, "guest_off_that_site_A": 0.67, "guest_to_neighbours_A": {"Cu": [2.62, 2.62, 2.66, 2.66, 2.68, 2.68, 3.01, 3.01, 3.02, 3.19]}, "largest_move_of_the_host_A": 0.08, "guest_Bader_charge_e": 1.56, "change_in_work_function_eV": -0.24, "segregation_energy_eV": -0.66}, "change_in_work_of_separation_eV_per_guest": {"r²SCAN": -0.04, "PBEsol": -0.03, "RPBE": 0.16}, "at_this_coverage": {"r²SCAN": {"J_m2": -0.01, "percent_of_the_clean_work": -0.3}}, "agreement": "In RPBE it raises the work of separation of the boundary. In r²SCAN and PBEsol the value is within 0.05 eV of zero. They span 0.20 eV, or 125% of the largest."}, "with_the_guest_left_where_that_cut_finds_it": {"form": "in place of Cu, in the outermost plane of a face", "r²SCAN": {"site_without_the_guest": {"neighbours": "9 Cu at a mean 2.51 Å"}, "guest_off_that_site_A": 0.55, "guest_to_neighbours_A": {"Cu": [2.63, 2.63, 2.64, 2.64, 2.64, 2.64, 2.9, 2.93, 2.93]}, "largest_move_of_the_host_A": 0.13, "guest_Bader_charge_e": 1.53, "change_in_work_function_eV": -0.37, "segregation_energy_eV": -0.46}, "change_in_work_of_separation_eV_per_guest": {"r²SCAN": 0.15, "PBEsol": 0.16, "RPBE": 0.33}, "at_this_coverage": {"r²SCAN": {"J_m2": 0.03, "percent_of_the_clean_work": 1.2}}, "agreement": "The methods agree on the sign. In r²SCAN, PBEsol and RPBE it raises the work of this parting, which isn't the easiest. They span 0.18 eV, or 55% of the largest."}}, "structure": {"about": "The lowest form at the boundary, relaxed in r²SCAN, in Å, from the guest outwards. The boundary is normal to z.", "cell": [[5.057, 7.585, 0.0], [-5.057, 7.585, 0.0], [0.0, 0.0, 24.346]], "atoms": "Sc 0.00 0.00 0.00; Cu 0.00 -2.17 1.15; Cu 1.34 2.20 0.04; Cu -1.35 2.20 0.04; Cu -2.61 -0.02 -0.46; Cu 2.61 -0.03 -0.46; Cu 0.00 1.63 2.19; Cu -1.28 -2.23 -1.01; Cu 1.28 -2.23 -1.01; Cu 1.27 1.19 -2.24; Cu -1.27 1.19 -2.24; Cu 0.00 -0.93 -2.78; Cu 1.22 -0.55 2.77; Cu -1.22 -0.55 2.77; Cu 2.48 -1.83 1.11; Cu -2.48 -1.83 1.11; Cu -2.49 1.47 2.10; Cu 2.49 1.47 2.11; Cu 0.00 3.31 -1.68; Cu 2.52 -0.93 -2.80; Cu -2.53 -0.93 -2.79; Cu -1.24 3.78 1.74; Cu 1.24 3.78 1.73; Cu 0.00 -2.69 3.50; Cu 2.54 3.31 -1.72; Cu -2.55 3.31 -1.72; Cu -1.35 -3.98 1.74; Cu 1.35 -3.99 1.75; Cu 0.00 -4.25 -1.68; Cu 3.80 1.20 -2.30; Cu -3.81 1.20 -2.30; Cu -0.01 0.73 4.57; Cu -0.01 2.45 -4.04; Cu 3.77 -0.54 2.81; Cu -3.78 -0.54 2.81; Cu 1.25 -3.01 -3.44; Cu -1.27 -3.01 -3.44; Cu 1.25 0.33 -4.60; Cu -1.28 0.33 -4.60; Cu 2.51 -2.62 3.48; Cu -2.52 -2.62 3.48; Cu 1.27 2.83 4.02; Cu -1.29 2.83 4.01; Cu 2.51 0.70 4.57; Cu -2.52 0.70 4.57; Cu 2.52 2.46 -4.06; Cu -2.54 2.46 -4.06; Cu -0.01 -1.77 -5.21; Cu 1.24 -1.37 5.22; Cu -1.27 -1.37 5.22; Cu -1.26 5.34 -0.97; Cu 1.26 5.34 -0.97; Cu 1.23 -5.55 0.01; Cu -1.23 -5.55 0.01; Cu 1.26 4.56 -3.43; Cu -1.27 4.56 -3.43; Cu 0.00 5.80 1.13; Cu 3.78 0.33 -4.62; Cu -3.80 0.33 -4.62; Cu 2.52 -1.77 -5.20; Cu -2.54 -1.77 -5.20; Cu -0.01 4.98 3.50; Cu 1.26 -4.81 4.02; Cu -1.28 -4.81 4.02; Cu 0.00 -6.10 2.14; Cu -0.01 -5.12 -4.06; Cu -0.02 1.61 -6.40; Cu 3.77 -1.37 5.24; Cu -3.79 -1.37 5.24; Cu -0.01 -3.51 5.81; Cu 1.25 1.98 6.37; Cu -1.28 1.98 6.37; Cu -0.02 -0.10 6.99; Cu 1.25 3.72 -5.82; Cu -1.28 3.72 -5.82; Cu 2.51 1.61 -6.40; Cu -2.54 1.61 -6.40; Cu 1.25 -0.52 -6.97; Cu -0.01 4.09 5.81; Cu 1.25 -3.86 -5.83; Cu -1.28 -0.52 -6.97; Cu -1.28 -3.86 -5.83; Cu -0.01 6.64 -2.81; Cu 2.51 -3.49 5.81; Cu -2.53 -3.49 5.81; Cu 2.51 -0.10 7.00; Cu -2.54 -0.10 7.00; Cu 0.00 7.53 -0.48; Cu -0.01 5.81 -5.20; Cu 3.78 -0.52 -6.98; Cu -3.81 -0.52 -6.98; Cu 1.24 -2.21 7.59; Cu -1.28 -2.21 7.59; Cu -0.02 -2.61 -7.61; Cu -0.01 -6.89 4.58; Cu 2.51 -2.61 -7.60; Cu -2.55 -2.61 -7.60; Cu 1.25 -5.62 6.38; Cu -1.28 -5.62 6.38; Cu -0.02 -5.98 -6.40; Cu -0.02 0.74 -8.73; Cu -0.02 3.25 8.15; Cu 1.24 2.88 -8.20; Cu -1.29 2.88 -8.20; Cu 1.24 1.16 8.78; Cu -1.28 1.16 8.78; Cu -0.02 4.97 -7.60; Cu 2.51 0.74 -8.73; Cu -2.55 0.74 -8.73; Cu 2.51 3.25 8.15; Cu -2.55 3.25 8.15; Cu -0.02 -4.34 8.15; Cu 1.25 5.38 7.59; Cu -1.28 5.38 7.59; Cu -0.02 -0.92 9.38; Cu 1.24 -4.70 -8.20; Cu -1.29 -4.70 -8.20; Cu 1.24 -1.37 -9.37; Cu -1.29 -1.37 -9.37; Cu 3.77 1.16 8.78; Cu -3.81 1.16 8.78; Cu 2.51 -0.93 9.38; Cu -2.55 -0.93 9.38; Cu 3.77 -1.38 -9.38; Cu -3.82 -1.38 -9.38; Cu -0.02 7.48 7.01; Cu 1.24 -3.06 9.91; Cu -1.29 -3.06 9.91; Cu -0.03 -3.43 -10.03; Cu 1.24 1.98 -10.53; Cu -1.29 1.98 -10.53; Cu -0.03 2.41 10.55; Cu -0.03 4.15 -10.03; Cu 2.50 -3.43 -10.03; Cu -2.56 -3.43 -10.03; Cu 1.24 4.52 9.91; Cu -1.29 4.52 9.91; Cu -0.03 -0.07 -11.04; Cu -0.02 -6.84 -8.73; Cu 2.50 2.41 10.55; Cu -2.55 2.41 10.55; Cu 1.24 0.36 11.20; Cu -1.29 0.36 11.20; Cu 2.50 -0.07 -11.04; Cu -2.56 -0.07 -11.04; Cu -0.02 6.66 9.39; Cu -0.03 -5.18 10.55; Cu 3.76 0.36 11.20; Cu -3.82 0.36 11.20; Cu -0.03 -1.81 11.71; Cu 1.24 -5.60 -10.53; Cu -1.29 -5.60 -10.53; Cu 2.50 -1.81 11.71; Cu -2.56 -1.81 11.71; Cu 1.24 3.73 -12.13; Cu -1.29 3.73 -12.13; Cu 1.24 -3.86 -12.13; Cu -1.29 -3.86 -12.13; Cu -0.03 5.77 11.71; Cu -0.03 7.52 -11.04"}, "run_times": ["relaxations with the learned potential PET-MAD, which propose the guest's sites, 3 runs (108 to 160 atoms): 108 to 458 s each on 16 vCPUs (AMD EPYC, Intel Xeon).", "r²SCAN relaxation, 5 runs (108 to 160 atoms): 95 to 235 s each on 8 vCPUs (AMD EPYC).", "r²SCAN single point, with a search for lower electronic states, in the DFT code, 8 runs (108 to 160 atoms): 354 to 1,497 s each on 16 vCPUs (AMD EPYC, Intel Xeon).", "PBEsol stresses of the perfect crystal, for its lattice, in the DFT code (1 atoms): 4 s on 16 vCPUs (AMD EPYC).", "PBEsol single point, with a search for lower electronic states, in the DFT code, 2 runs (108 atoms): 319 to 653 s each on 8 vCPUs (AMD EPYC).", "RPBE stresses of the perfect crystal, for its lattice, in the DFT code (1 atoms): 5 s on 16 vCPUs (AMD EPYC).", "RPBE single point, with a search for lower electronic states, in the DFT code, 2 runs (108 atoms): 466 to 595 s each on 8 vCPUs (AMD EPYC, Intel Xeon).", "r²SCAN relaxation, 10 runs (160 atoms): 9 to 19 s each on one H200.", "r²SCAN relaxation (160 atoms): 11 s on one H100.", "r²SCAN relaxation (160 atoms): 149 s on 16 vCPUs (AMD EPYC).", "r²SCAN single point, with a search for lower electronic states, in the DFT code, 5 runs (160 atoms): 53 to 97 s each on one H200.", "PBEsol single point, with a search for lower electronic states, in the DFT code, 5 runs (160 atoms): 24 to 36 s each on one H200.", "RPBE single point, with a search for lower electronic states, in the DFT code, 5 runs (160 atoms): 28 to 38 s each on one H200."]}